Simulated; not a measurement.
{"material": "amorphous Ge₂₃Sb₁₅Se₄₃.₄S₁₈.₆", "family": "chalcogenide glasses", "design": {"Ge": 23, "As": 0, "Sb": 15, "Si": 0, "Ga": 0, "chalcogens": {"Se": 70, "S": 30}}, "nominal_atomic_percent": {"Ge": 23, "Sb": 15, "Se": 43.4, "S": 18.6}, "method": "One small cell of this glass, which a learned potential quenched from the melt. r²SCAN-D3 in the DFT code relaxed the atoms without spin, in a cell whose volume the potential had set, and HSE06 was run on the result. A gap lies between a cell's highest filled and lowest empty levels at Γ. The gap without tail states leaves about four orbitals per hundred atoms out of each band. The formation energy is from the elements' crystals, with no correction. The quench is many orders of magnitude faster than any real melt's, and the glass has no hydrogen or pores, so a deposited film may be denser or lighter. This composition may crystallise or unmix when it is really melted. In tests r²SCAN-D3 lowered the potential's resting cells by 20 to 75 meV/atom, so the potential's structures are approximate.", "check_against_measurements": "None of these values has been checked against measurements.", "atoms_in_the_cell": {"Ge": 19, "S": 15, "Sb": 12, "Se": 35}, "shows_crystalline_order": false, "formation_energy_ev_per_atom": -0.217, "r2scan_gap_ev": 1.31, "r2scan_gap_without_tail_states_ev": 1.848, "hse06_gap_ev": 1.701, "hse06_gap_without_tail_states_ev": 2.347, "relaxation": {"converged": true, "steps": 18, "energy_change_ev": -3.759, "largest_force_left_ev_per_angstrom": 0.046}, "structure_from_the_learned_potential": {"cubic_cell_side_angstrom": 13.426, "positions_angstrom": {"Ge": [[1.638, 7.614, 7.594], [3.941, 12.378, 3.072], [1.971, 6.775, 10.719], [12.152, 9.522, 6.866], [9.302, 13.4, 7.32], [7.538, 0.111, 10.313], [3.05, 3.495, 9.875], [5.095, 9.569, 4.901], [2.844, 7.261, 3.974], [4.203, 3.914, 7.095], [0.039, 12.986, 2.264], [5.193, 9.629, 1.16], [11.065, 0.573, 10.1], [12.168, 2.2, 6.892], [10.989, 8.738, 2.463], [9.027, 4.178, 1.4], [3.965, 0.162, 10.352], [11.808, 4.186, 3.583], [6.851, 6.86, 6.731]], "S": [[6.399, 9.067, 6.649], [7.774, 1.22, 8.383], [9.238, 9.266, 3.716], [10.734, 12.35, 8.64], [13.306, 11.06, 0.899], [9.334, 0.645, 11.56], [2.127, 4.198, 7.925], [9.854, 3.169, 3.224], [2.184, 1.508, 10.418], [2.2, 12.646, 4.449], [5.679, 11.615, 4.243], [11.219, 6.319, 2.867], [4.524, 13.027, 8.275], [4.455, 4.276, 2.545], [0.533, 0.891, 6.847]], "Sb": [[13.363, 9.477, 3.523], [5.863, 2.503, 3.466], [12.687, 8.797, 10.441], [7.562, 9.387, 12.194], [1.676, 1.638, 4.787], [4.678, 10.714, 9.111], [12.246, 6.168, 0.603], [9.916, 6.433, 7.94], [13.084, 2.205, 0.017], [11.368, 11.917, 13.084], [9.752, 11.663, 4.011], [5.799, 4.871, 0.603]], "Se": [[3.382, 11.482, 11.235], [4.739, 0.797, 1.854], [7.75, 6.109, 1.822], [10.763, 8.37, 0.133], [7.101, 10.99, 0.746], [2.662, 4.813, 11.835], [5.032, 5.683, 5.735], [7.345, 2.727, 0.599], [3.191, 10.86, 1.406], [3.621, 7.455, 9.173], [0.231, 3.719, 2.159], [8.852, 6.336, 5.567], [12.037, 11.442, 5.404], [12.902, 13.058, 11.295], [5.767, 0.99, 11.645], [4.243, 1.927, 5.699], [10.554, 4.42, 13.023], [11.574, 2.702, 9.172], [13.343, 6.42, 9.452], [8.22, 11.725, 6.099], [10.181, 9.058, 8.117], [11.279, 0.65, 1.237], [0.593, 9.948, 8.418], [10.304, 1.374, 5.696], [2.801, 9.343, 5.449], [12.559, 4.346, 5.858], [5.183, 8.369, 12.555], [1.281, 8.559, 12.102], [7.505, 6.465, 8.961], [12.759, 7.713, 5.494], [7.222, 11.102, 10.044], [1.36, 7.774, 2.081], [5.348, 8.038, 3.057], [5.305, 3.478, 9.134], [1.616, 0.717, 0.765]]}}, "structure_relaxed_by_dft": {"cubic_cell_side_angstrom": 13.426, "positions_angstrom": {"Ge": [[1.481, 7.416, 7.38], [4.026, 12.199, 3.306], [1.818, 6.999, 10.634], [11.89, 9.399, 6.602], [9.316, 13.41, 7.223], [7.558, 0.037, 10.222], [3.119, 3.627, 10.227], [4.754, 8.998, 5.016], [2.483, 6.741, 3.844], [4.116, 3.749, 7.349], [13.29, 0.198, 2.504], [5.948, 9.886, 1.567], [11.157, 0.244, 10.137], [12.309, 2.033, 7.035], [11.058, 8.922, 2.186], [9.276, 4.195, 1.392], [4.024, 0.276, 10.667], [12.148, 4.991, 3.691], [6.711, 6.555, 6.661]], "S": [[6.073, 8.683, 6.805], [7.904, 1.264, 8.396], [9.234, 9.46, 3.382], [10.733, 12.246, 8.509], [13.16, 11.53, 1.482], [9.381, 0.357, 11.514], [2.067, 3.932, 8.275], [10.283, 3.699, 3.328], [2.467, 1.757, 11.267], [2.112, 12.436, 4.406], [5.311, 11.121, 4.829], [10.823, 6.694, 2.103], [4.26, 0.085, 8.475], [4.367, 3.935, 2.345], [0.5, 0.517, 6.828]], "Sb": [[13.399, 9.492, 3.316], [5.808, 2.711, 3.93], [12.542, 8.935, 10.302], [7.793, 9.688, 12.121], [1.287, 1.348, 4.657], [4.488, 11.108, 8.902], [12.453, 6.191, 0.305], [9.971, 6.285, 7.224], [13.221, 2.402, 13.362], [11.131, 11.979, 0.039], [9.779, 11.781, 3.948], [5.97, 4.259, 0.508]], "Se": [[3.454, 11.494, 11.24], [5.546, 0.463, 2.622], [7.712, 5.966, 1.414], [10.929, 9.225, 13.236], [7.558, 11.58, 0.293], [2.561, 5.162, 11.959], [4.768, 5.421, 5.825], [7.736, 2.395, 1.082], [3.686, 10.984, 1.374], [3.394, 7.623, 9.025], [0.36, 4.313, 1.655], [8.454, 6.201, 5.125], [11.95, 11.449, 5.355], [12.774, 12.536, 11.447], [6.019, 0.979, 11.732], [4.088, 1.91, 5.785], [10.655, 4.354, 12.868], [11.826, 2.392, 9.363], [13.058, 6.413, 9.775], [8.099, 11.901, 5.923], [9.973, 8.851, 7.868], [11.356, 1.181, 1.272], [0.387, 9.794, 8.095], [10.347, 1.506, 5.778], [2.414, 8.837, 5.426], [13.038, 3.961, 5.94], [5.681, 8.522, 12.877], [1.157, 8.871, 11.918], [7.77, 6.006, 8.683], [12.415, 7.574, 5.246], [7.139, 11.205, 9.532], [1.239, 7.742, 1.853], [4.876, 7.501, 3.235], [5.334, 3.574, 9.382], [1.668, 1.03, 1.138]]}}, "run_times": ["a learned potential's quench at 0.5 K/ps in LAMMPS, 4 melts to a run, 4 runs (399 to 401 atoms): 5,970 to 8,384 s each on 4 vCPUs (AMD EPYC).", "a learned potential's quench of 6 small cells in LAMMPS (81 atoms): 233 s on 4 vCPUs (AMD EPYC).", "r²SCAN-D3 relaxation, 6 runs (79 to 81 atoms): 71 to 382 s each on 16 vCPUs (AMD EPYC).", "r²SCAN-D3 single point, 6 runs (79 to 81 atoms): 9 to 21 s each on 16 vCPUs (AMD EPYC, Intel Xeon).", "HSE06 single point, 6 runs (79 to 81 atoms): 26 to 41 s each on 16 vCPUs (AMD EPYC, Intel Xeon)."]}